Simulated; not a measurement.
{"material": "Cmcm Ta₃N₅(110) on Pcca BiGaO₃(001)", "family": "junctions of semiconductors and insulators", "design": {"substrate": "BiGaO3", "film": "Ta3N5", "fit": 1}, "method": "One abrupt interface between two stoichiometric slabs in vacuum, at 0 K, with the film strained to the substrate. Indices are on the axes of each space group's standard setting. Each crystal was relaxed beforehand in r²SCAN+rVV10 in VASP. The learned potential PET-MAD ranked its faces and endings, and with D3 chose the arrangement, and but for magnetic metals and some other magnets set the film's thinning and inner displacements and each slab's far face, which DFT holds as they are. r²SCAN+rVV10 in our DFT code (PAW, 480 eV, dipole correction) relaxed up to 6 Å on each side of the interface, and the same atoms of each slab alone, for up to three pairs of endings. The values are those of the pair with the highest work of separation less the cost of its two cuts, which is the potential's less what the bare slabs gain in DFT. Band edges are those of the unstrained bulk crystals in HSE06, plus any spin–orbit shift from r²SCAN in VASP, lined up by the atoms' potentials in each slab's middle, and followed to the interface along any field there.", "check_against_measurements": {"summary": "The valence offsets were compared with published measurements on 103 pairs, whatever face was measured, and the conduction offsets on 40, many of them derived from measured gaps. They were 0.91 and 0.93 eV off (root mean square). Half of the valence offsets were within 0.38 eV, but 19 missed by over 1 eV, and the worst by 3.9 eV. Sorted afterwards, those with a face that is said to be made neutral by a partly filled plane, or with a warning of a field, did no better than predicting no change, and those with a gap of over 6 eV were about 1.2 eV off. The work and the dipole are unchecked. About a fifth of the library was added after this comparison: most of its magnets, ordered alloys and semimetals, every crystal of over 24 atoms, and those with Pr, Nd or a noble gas.", "properties": {"valence offset": {"bar": "missed, with a mean error in a change of 0.92 eV, against a bar of 0.35 and 1.76 for predicting no change", "least_change_taken_as_resolved": "0.95 eV"}, "conduction offset": {"bar": "missed, with a mean error in a change of 0.70 eV, against a bar of 0.35 and 1.42 for predicting no change", "least_change_taken_as_resolved": "0.95 eV"}}}, "known_limit": "Our DFT code often warns that a k-mesh, which is shifted off Γ, lacks the crystal's symmetry. For 107 bulk crystals with that warning, the HSE06 gaps were within 0.1 eV of VASP's. Its effect on the slabs is untested.", "warnings": ["Nothing tests how far the two crystals would react in time, or whether this interface could be grown. Other faces, endings or oxygen contents can give very different values."], "caution": "Some of these results are doubtful; see the notes after them.", "substrate": {"formula": "BiGaO3", "space_group": "Pcca", "lattice_lengths_A": [5.413, 5.143, 9.878], "face": "(001)", "cells_in_the_ending": 1, "outer_planes_before_relaxing": "O, BiGa at 1.2 Å, O₂ at 2.0 Å, O₂ at 3.0 Å (the cut goes through a plane of O₂, and leaves it partly filled, with O)", "on_the_relaxed_bare_face": "each element's outermost atom lies at a depth of 0.0 Å for O, 1.0 Å for Bi and 1.3 Å for Ga", "hse06_gap_eV": 2.94, "r2scan_rvv10_gap_without_spin_orbit_coupling_eV": 2.34, "spin_orbit_coupling_included": true, "bare_ionisation_energy_eV": 7.15, "bare_electron_affinity_eV": 4.21}, "film": {"formula": "Ta3N5", "space_group": "Cmcm", "lattice_lengths_A": [3.874, 10.24, 10.272], "face": "(110)", "cells_in_the_ending": 1, "outer_planes_before_relaxing": "N₃, Ta₃ at 0.6 Å, N₂ at 0.9 Å, N₂ at 1.3 Å", "on_the_relaxed_bare_face": "each element's outermost atom lies at a depth of 0.0 Å for N and 0.5 Å for Ta", "note": "The lattice lengths are the unstrained crystal's, and the bare levels the strained film's.", "hse06_gap_eV": 2.24, "r2scan_rvv10_gap_without_spin_orbit_coupling_eV": 1.58, "spin_orbit_coupling_included": true, "bare_ionisation_energy_eV": 6.2, "bare_electron_affinity_eV": 3.96}, "fit": "1 cell of Ta₃N₅(110) on 2 of BiGaO₃(001), with [1-10] along [100], in 55.7 Å² and 192 atoms; the film is strained by +0.1% and −1.1% in the plane and +0.7% along its normal", "values": {"valence_offset_eV": 0.69, "conduction_offset_eV": -0.02, "work_of_separation_J_per_m2": 1.58, "shortest_distance_across_A": 1.94, "interface_dipole_eV": -0.26, "alignment": "between types I and II, as the two conduction edges are nearly level"}, "standard_errors": {}, "definitions": {"valence_offset_eV": "The film's valence edge less the substrate's.", "conduction_offset_eV": "The film's conduction edge less the substrate's.", "work_of_separation_J_per_m2": "The energy to part the interface into two relaxed slabs, with the film still strained.", "shortest_distance_across_A": "The shortest distance between an atom of the substrate and one of the film.", "interface_dipole_eV": "How far joining raises the film's levels against the substrate's, from where a common vacuum level puts them."}, "search": ["the learned potential PET-MAD, with D3's dispersion, relaxed 32 placings, and has a work of separation of 1.56 J/m² for this one", "BiGaO₃ ends, before relaxing and in one cell of its face, in O, BiGa at 1.2 Å, O₂ at 2.0 Å, O₂ at 3.0 Å (the cut goes through a plane of O₂, and leaves it partly filled, with O)", "Ta₃N₅ ends, before relaxing and in one cell of its face, in N₃, Ta₃ at 0.6 Å, N₂ at 0.9 Å, N₂ at 1.3 Å"], "other_endings": [], "bonding": "shortest distance across 1.94 Å (Ta–O, the film's atom first); contacts within 1.17 times their covalent radii and 0.7 Å of both atoms' shortest: Ta–O 3.6 per nm² at 1.94–2.03 Å, N–Ga 1.8 per nm² at 1.96 Å, N–Bi 1.8 per nm² at 2.45 Å", "structure": {"cell_A": [[0.0, 5.413, 0.0], [-10.286, 0.0, 0.0], [0.0, 0.0, 60.48]], "symbols": "O Ga Bi O O O O Bi Ga O O Ga Bi O O O O Bi Ga O O Ga Bi O O O O Bi Ga O O Ga Bi O O O O Bi Ga O O Ga Bi O O O O Bi Ga O O Ga Bi O O O O Bi Ga O O Ga Bi O O O O Bi Ga O O Ga Bi O O O O Bi Ga O N N N Ta Ta Ta N N N N Ta Ta Ta N N N N N N Ta Ta Ta N N N N Ta Ta Ta N N N N N N Ta Ta Ta N N N N Ta Ta Ta N N N N N N Ta Ta Ta N N N N Ta Ta Ta N N N N N N Ta Ta Ta N N N N Ta Ta Ta N N N N N N Ta Ta Ta N N N N Ta Ta Ta N N N N N N Ta Ta Ta N N N N Ta Ta Ta N N N", "substrate_atoms": 80, "positions_from_the_learned_potential_A": [[-1.75, 3.03, 7.89], [-2.43, 2.04, 9.23], [-5.42, 4.15, 8.9], [-4.23, 2.18, 9.54], [-1.51, 0.54, 9.82], [-1.52, 3.26, 10.51], [-4.26, 4.85, 11.01], [-5.22, 1.34, 11.31], [-2.69, 4.16, 11.66], [-3.26, 2.68, 12.67], [-1.83, 5.4, 12.73], [-2.57, 1.35, 13.78], [-5.14, 4.06, 14.05], [-3.96, 0.51, 14.67], [-1.19, 2.19, 14.67], [-1.19, 4.9, 15.68], [-3.96, 3.22, 15.68], [-5.14, 1.35, 16.3], [-2.57, 4.06, 16.56], [-1.85, 2.71, 17.64], [-3.29, 0.0, 17.64], [-2.57, 1.35, 18.72], [-5.14, 4.06, 18.99], [-3.96, 2.19, 19.61], [-1.19, 0.51, 19.61], [-1.19, 3.22, 20.62], [-3.96, 4.9, 20.62], [-5.14, 1.35, 21.24], [-2.57, 4.06, 21.5], [-3.23, 2.63, 22.52], [-1.92, 5.3, 22.76], [-2.53, 1.41, 23.75], [-4.97, 4.08, 23.8], [-3.86, 0.5, 24.63], [-1.02, 2.08, 24.57], [-1.07, 4.64, 26.09], [-3.72, 3.06, 25.33], [-5.15, 1.39, 26.09], [-2.74, 4.01, 26.54], [-3.86, 5.33, 27.23], [-6.89, 3.03, 7.89], [-7.58, 2.04, 9.23], [-0.27, 4.15, 8.9], [-9.37, 2.18, 9.54], [-6.65, 0.54, 9.82], [-6.67, 3.26, 10.51], [-9.41, 4.85, 11.01], [-0.08, 1.34, 11.31], [-7.83, 4.16, 11.66], [-8.41, 2.68, 12.67], [-6.97, 5.4, 12.73], [-7.71, 1.35, 13.78], [0.0, 4.06, 14.05], [-9.1, 0.51, 14.67], [-6.33, 2.19, 14.67], [-6.33, 4.9, 15.68], [-9.1, 3.22, 15.68], [0.0, 1.35, 16.3], [-7.71, 4.06, 16.56], [-7.0, 2.71, 17.64], [-8.43, 0.0, 17.64], [-7.71, 1.35, 18.72], [0.0, 4.06, 18.99], [-9.1, 2.19, 19.61], [-6.33, 0.51, 19.61], [-6.33, 3.22, 20.62], [-9.1, 4.9, 20.62], [0.0, 1.35, 21.24], [-7.71, 4.06, 21.5], [-8.54, 2.7, 22.51], [-7.01, 5.39, 22.59], [-7.7, 1.44, 23.56], [-0.26, 4.06, 24.16], [-8.84, 0.51, 24.73], [-6.17, 2.2, 24.24], [-6.09, 4.82, 25.48], [-8.82, 3.17, 25.46], [-9.84, 1.65, 26.62], [-7.85, 4.67, 25.75], [-8.08, 0.32, 27.23], [-4.24, 0.84, 52.59], [-7.86, 0.85, 52.59], [-0.91, 0.14, 52.29], [-6.05, 0.01, 52.06], [-9.26, 4.92, 51.88], [-2.84, 4.91, 51.88], [-4.75, 3.87, 51.75], [-7.35, 3.86, 51.76], [-2.26, 2.99, 51.39], [-9.83, 3.0, 51.38], [-8.0, 2.24, 51.1], [-4.1, 2.24, 51.1], [-0.91, 1.66, 50.82], [-6.05, 1.16, 50.56], [-2.73, 0.47, 50.3], [-9.38, 0.47, 50.3], [-4.24, 2.39, 48.98], [-7.86, 2.39, 48.98], [-0.91, 1.73, 48.73], [-6.05, 1.36, 48.53], [-9.23, 0.75, 48.3], [-2.86, 0.75, 48.3], [-4.7, 5.34, 47.94], [-7.39, 5.34, 47.95], [-2.25, 4.44, 47.67], [-9.84, 4.45, 47.65], [-8.0, 3.62, 47.34], [-4.1, 3.61, 47.34], [-0.91, 3.01, 47.12], [-6.05, 2.63, 46.97], [-2.71, 1.95, 46.71], [-9.39, 1.95, 46.72], [-4.24, 3.75, 45.32], [-7.85, 3.76, 45.32], [-0.91, 3.07, 45.06], [-6.05, 2.7, 44.91], [-9.25, 2.09, 44.69], [-2.86, 2.09, 44.69], [-4.7, 1.27, 44.36], [-7.4, 1.27, 44.38], [-2.25, 0.38, 44.02], [-9.84, 0.39, 44.0], [-8.0, 4.97, 43.69], [-4.1, 4.97, 43.69], [-0.91, 4.36, 43.47], [-6.05, 3.99, 43.32], [-2.71, 3.3, 43.06], [-9.39, 3.3, 43.07], [-4.24, 5.11, 41.67], [-7.85, 5.12, 41.67], [-0.91, 4.43, 41.41], [-6.05, 4.05, 41.27], [-9.25, 3.45, 41.04], [-2.86, 3.45, 41.04], [-4.7, 2.62, 40.71], [-7.4, 2.62, 40.73], [-2.25, 1.73, 40.37], [-9.84, 1.74, 40.35], [-8.0, 0.92, 40.04], [-4.1, 0.91, 40.04], [-0.91, 0.31, 39.82], [-6.05, 5.35, 39.67], [-2.71, 4.66, 39.41], [-9.39, 4.66, 39.42], [-4.24, 1.05, 38.02], [-7.85, 1.06, 38.02], [-0.91, 0.37, 37.76], [-6.05, 5.41, 37.62], [-9.25, 4.8, 37.39], [-2.86, 4.8, 37.39], [-4.7, 3.98, 37.06], [-7.4, 3.98, 37.08], [-2.25, 3.09, 36.72], [-9.84, 3.1, 36.7], [-8.0, 2.27, 36.39], [-4.1, 2.27, 36.39], [-0.91, 1.66, 36.17], [-6.05, 1.29, 36.02], [-2.71, 0.6, 35.76], [-9.39, 0.6, 35.77], [-4.24, 2.41, 34.37], [-7.85, 2.42, 34.37], [-0.91, 1.73, 34.11], [-6.05, 1.35, 33.97], [-9.25, 0.74, 33.74], [-2.86, 0.75, 33.74], [-4.7, 5.35, 33.39], [-7.4, 5.34, 33.44], [-2.25, 4.43, 33.15], [-9.84, 4.44, 33.12], [-8.0, 3.63, 32.76], [-4.09, 3.61, 32.73], [-0.91, 3.02, 32.59], [-6.04, 2.69, 32.39], [-2.7, 1.96, 32.11], [-9.4, 1.96, 32.13], [-4.18, 3.76, 30.71], [-7.89, 3.81, 30.75], [-0.9, 3.19, 30.55], [-6.05, 2.8, 30.31], [-9.2, 2.1, 30.08], [-2.82, 2.12, 30.03], [-4.69, 1.38, 29.64], [-7.37, 1.3, 29.86], [-2.24, 0.36, 29.57], [-9.86, 0.49, 29.29], [-7.91, 4.97, 29.11], [-4.14, 5.03, 29.13], [-0.86, 4.31, 29.04], [-6.06, 4.19, 28.84], [-2.47, 3.3, 28.34], [-9.41, 3.35, 28.46]], "relaxed_positions_A": [[-1.75, 3.03, 7.89], [-2.43, 2.04, 9.23], [-5.42, 4.15, 8.9], [-4.23, 2.18, 9.54], [-1.51, 0.54, 9.82], [-1.52, 3.26, 10.51], [-4.26, 4.85, 11.01], [-5.22, 1.34, 11.31], [-2.69, 4.16, 11.66], [-3.26, 2.68, 12.67], [-1.83, 5.4, 12.73], [-2.57, 1.35, 13.78], [-5.14, 4.06, 14.05], [-3.96, 0.51, 14.67], [-1.19, 2.19, 14.67], [-1.19, 4.9, 15.68], [-3.96, 3.22, 15.68], [-5.14, 1.35, 16.3], [-2.57, 4.06, 16.56], [-1.85, 2.71, 17.64], [-3.29, 0.0, 17.64], [-2.57, 1.35, 18.72], [-5.14, 4.06, 18.99], [-3.96, 2.19, 19.61], [-1.19, 0.51, 19.61], [-1.19, 3.22, 20.62], [-3.96, 4.9, 20.62], [-5.14, 1.35, 21.24], [-2.57, 4.06, 21.5], [-3.24, 2.63, 22.52], [-1.93, 5.3, 22.74], [-2.53, 1.42, 23.74], [-4.97, 4.08, 23.8], [-3.85, 0.49, 24.63], [-1.01, 2.08, 24.52], [-1.05, 4.59, 26.09], [-3.71, 3.05, 25.32], [-5.14, 1.39, 26.07], [-2.73, 4.0, 26.54], [-3.84, 5.32, 27.23], [-6.89, 3.03, 7.89], [-7.58, 2.04, 9.23], [-0.27, 4.15, 8.9], [-9.37, 2.18, 9.54], [-6.65, 0.54, 9.82], [-6.67, 3.26, 10.51], [-9.41, 4.85, 11.01], [-0.08, 1.34, 11.31], [-7.83, 4.16, 11.66], [-8.41, 2.68, 12.67], [-6.97, 5.4, 12.73], [-7.71, 1.35, 13.78], [0.0, 4.06, 14.05], [-9.1, 0.51, 14.67], [-6.33, 2.19, 14.67], [-6.33, 4.9, 15.68], [-9.1, 3.22, 15.68], [0.0, 1.35, 16.3], [-7.71, 4.06, 16.56], [-7.0, 2.71, 17.64], [-8.43, 0.0, 17.64], [-7.71, 1.35, 18.72], [0.0, 4.06, 18.99], [-9.1, 2.19, 19.61], [-6.33, 0.51, 19.61], [-6.33, 3.22, 20.62], [-9.1, 4.9, 20.62], [0.0, 1.35, 21.24], [-7.71, 4.06, 21.5], [-8.53, 2.7, 22.51], [-7.01, 5.39, 22.59], [-7.71, 1.44, 23.56], [-0.25, 4.06, 24.15], [-8.83, 0.51, 24.73], [-6.16, 2.18, 24.23], [-6.08, 4.82, 25.49], [-8.8, 3.17, 25.45], [-9.83, 1.7, 26.65], [-7.85, 4.68, 25.76], [-8.08, 0.33, 27.24], [-4.22, 0.88, 52.61], [-7.84, 0.88, 52.61], [-0.89, 0.17, 52.31], [-6.03, 0.04, 52.08], [-9.24, 4.95, 51.9], [-2.82, 4.95, 51.9], [-4.73, 3.9, 51.77], [-7.33, 3.9, 51.79], [-2.24, 3.02, 51.41], [-9.81, 3.03, 51.4], [-7.98, 2.27, 51.12], [-4.08, 2.27, 51.12], [-0.89, 1.7, 50.84], [-6.03, 1.2, 50.58], [-2.7, 0.5, 50.32], [-9.36, 0.51, 50.32], [-4.22, 2.42, 49.0], [-7.83, 2.43, 49.0], [-0.89, 1.77, 48.75], [-6.03, 1.39, 48.55], [-9.21, 0.78, 48.32], [-2.84, 0.78, 48.32], [-4.68, 5.37, 47.96], [-7.37, 5.37, 47.97], [-2.23, 4.47, 47.69], [-9.82, 4.48, 47.67], [-7.98, 3.65, 47.36], [-4.08, 3.65, 47.36], [-0.89, 3.04, 47.14], [-6.03, 2.67, 46.99], [-2.69, 1.98, 46.73], [-9.37, 1.98, 46.74], [-4.21, 3.79, 45.34], [-7.83, 3.8, 45.34], [-0.89, 3.11, 45.08], [-6.03, 2.73, 44.94], [-9.22, 2.12, 44.71], [-2.83, 2.13, 44.71], [-4.68, 1.3, 44.38], [-7.38, 1.3, 44.4], [-2.23, 0.41, 44.04], [-9.82, 0.42, 44.02], [-7.98, 5.01, 43.71], [-4.08, 5.0, 43.72], [-0.89, 4.4, 43.49], [-6.03, 4.02, 43.34], [-2.69, 3.34, 43.08], [-9.37, 3.34, 43.09], [-4.21, 5.14, 41.69], [-7.83, 5.15, 41.69], [-0.89, 4.46, 41.43], [-6.03, 4.09, 41.29], [-9.22, 3.48, 41.06], [-2.83, 3.48, 41.06], [-4.68, 2.66, 40.73], [-7.38, 2.65, 40.75], [-2.23, 1.77, 40.39], [-9.82, 1.78, 40.37], [-7.98, 0.95, 40.06], [-4.08, 0.95, 40.07], [-0.89, 0.34, 39.84], [-6.03, 5.38, 39.69], [-2.69, 4.69, 39.43], [-9.37, 4.69, 39.44], [-4.21, 1.08, 38.04], [-7.83, 1.09, 38.04], [-0.89, 0.41, 37.78], [-6.03, 5.44, 37.64], [-9.22, 4.84, 37.41], [-2.83, 4.84, 37.41], [-4.68, 4.01, 37.08], [-7.38, 4.01, 37.1], [-2.23, 3.12, 36.74], [-9.82, 3.13, 36.72], [-7.98, 2.31, 36.41], [-4.08, 2.3, 36.42], [-0.89, 1.7, 36.19], [-6.03, 1.32, 36.04], [-2.69, 0.64, 35.78], [-9.37, 0.64, 35.79], [-4.21, 2.44, 34.39], [-7.83, 2.45, 34.39], [-0.89, 1.76, 34.13], [-6.03, 1.39, 33.99], [-9.22, 0.78, 33.76], [-2.83, 0.78, 33.76], [-4.68, 5.38, 33.41], [-7.38, 5.38, 33.43], [-2.23, 4.47, 33.14], [-9.82, 4.48, 33.12], [-7.98, 3.66, 32.77], [-4.07, 3.65, 32.75], [-0.89, 3.06, 32.61], [-6.02, 2.71, 32.4], [-2.68, 1.99, 32.12], [-9.37, 1.99, 32.15], [-4.16, 3.78, 30.73], [-7.88, 3.81, 30.75], [-0.88, 3.19, 30.57], [-6.02, 2.81, 30.33], [-9.17, 2.1, 30.12], [-2.81, 2.12, 30.06], [-4.67, 1.39, 29.65], [-7.35, 1.3, 29.87], [-2.22, 0.37, 29.58], [-9.83, 0.46, 29.37], [-7.87, 4.99, 29.12], [-4.12, 5.04, 29.13], [-0.83, 4.3, 29.05], [-6.04, 4.19, 28.85], [-2.47, 3.3, 28.36], [-9.4, 3.31, 28.45]], "largest_force_eV_per_A": 0.016}, "notes_on_the_results": {"warnings": ["BiGaO₃'s bare levels, and so the dipole, are those of its partly filled plane, and may be far from a real surface's. So may the line-up, where the crystals hardly bond."]}, "run_times": ["structure search with the learned potential PET-MAD and D3 (192 atoms): 495 s on 16 vCPUs (AMD EPYC).", "r²SCAN+rVV10 potentials and edges of a bulk crystal in our DFT code, 2 runs (16 to 20 atoms): 6 to 7 s each on 16 vCPUs (AMD EPYC).", "HSE06 band edges of a bulk crystal in our DFT code (20 atoms): 26 s on 60 vCPUs (AMD EPYC).", "HSE06 band edges of a bulk crystal in our DFT code (16 atoms): 13 s on 16 vCPUs (AMD EPYC).", "r²SCAN+rVV10 relaxation of a slab in our DFT code, 3 runs (80 to 192 atoms): 63 to 983 s each on 16 vCPUs (AMD EPYC).", "r²SCAN+rVV10 single point of a slab in our DFT code, 3 runs (80 to 192 atoms): 32 to 209 s each on 16 vCPUs (AMD EPYC)."]}